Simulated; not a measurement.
{"property": "local vibrational modes of a defect", "host": "3C-SiC", "formula": "SiC", "defect": "an interstitial H", "symbol": "H_i", "charge": "-1", "space_group_of_the_host": "F-43m", "series": ["Local modes of an interstitial atom in 3C-SiC", "Local modes of H_i in 3C-SiC, by charge", "Local modes of H_i(-1) across hosts"], "method": "Every value is calculated by DFT, and not measured, in the plane-wave PAW program VASP 6.6.1, and is in the meta-GGA r²SCAN unless it's under another method's name. The cell has 90 sites, on the lattice of r²SCAN in our DFT code, with one mean-value k-point, a cutoff of 500 eV and the PAW files C_GW_new, H_GW and Si. Its charge has a uniform background, and its forces no correction for that. Each run began with a rough one in PBEsol, from neutral atoms, whose mismatch in charge can set off a BRMIX warning there. The form and spin that it starts from were the lowest at this charge in HSE06, in a search of many sites, shapes and spins in our DFT code, on an earlier build, in which this charge is stable for some Fermi levels. That leaves out states whose carrier spreads into the host's bands. Such a search misses a lower form in about 4% of cases. r²SCAN relaxed that start, and moved the light atom (H#1) by ±0.02 Å along three axes. The other force constants began as the perfect supercell's in r²SCAN, with guessed springs for new bonds. Those that a local mode needs were then calculated, by further moves along it, until at least 95% of it lay along calculated moves. That analysis is by our own code. To compare methods, the screened hybrid HSE06 and the GGAs PBEsol and RPBE were each set to relax the defect in that cell, and to move it there along the highest of those modes, up to three (only the highest of a degenerate set), allowing for a small change in their shape. All keep that one lattice. Each method's own would change its values. There is no dispersion term, spin–orbit coupling, temperature or zero-point expansion of the lattice.", "lab_check": "For modes of H, r²SCAN passed a check against 43 measured lines, mostly stretches, in Si, Ge, III–V and II–VI compounds and oxides. Taking the anharmonic fundamental where one is given, it was 3.3% off on average and 12% at worst, and its changes between defects in one host were 15% off, with the right sign in all 61 that were over 3%. Ten of those stretches have only a harmonic value, which was 5% too high on average. With the same anharmonic shifts, HSE06 was about 4% off (mostly too high), PBEsol 6% (mostly too low) and RPBE 3%. Over both H and heavier atoms, 45 isotope shifts were 4.6% off. Most of the measured lines were read in abstracts, reviews and tables, and no mode in a gap of the host's bands was among them.", "known_error": "In 95 defects in oxides, nitrides and other crystals with wide gaps, a cell of about twice this size changed local modes by 0.5% on average and 2.6% at most, but for one that relaxed otherwise. A 2×2×2 k-mesh changed those of about 120 defects by 0.2% on average and 3% at most. Harder PAW files at 950 eV changed 115 defects' modes by 0.5% on average and 7% at most. Moving every atom changed three defects' by at most 0.2%. A mode near a band's edge can count as local in one cell and not in another, and one can be missed if it's weakly localised, above all in a gap, or if it lies mostly on a displaced neighbour. Under 1,000 cm⁻¹ HSE06's values, which come from its forces, are now and then rough. ", "definitions": "A local mode here lies outside the perfect crystal's phonon bands (over 1% above their top, or in a gap and 2.5% clear of them), and has at least 30% of its kinetic energy on the light atoms and their neighbours. The defect's other atoms may have modes of their own, which are given apart, and only where they were calculated and lie over 2% above the bands. The point group is that of the atoms within about 3 Å of the defect, to 0.05 Å. Modes that it makes degenerate are given as one, at their mean, since the cell's shape and its k-points can split them, and can lower the point group too. Wavenumbers are harmonic unless they're called anharmonic, and are for each element's commonest isotope. Whether a mode shows in infrared absorption or Raman scattering isn't calculated. A light atom's force constants and own wavenumbers are with every other atom held, along its three principal axes, and aren't lines of a spectrum. Its quartiles are those of the wavenumbers among which its kinetic energy along that axis is shared once all atoms move. Inside the host's bands these are rough, since they rest mostly on the perfect crystal's force constants, and are no sharp lines. A small v is a vacancy.", "structure_in_r²SCAN": {"shape": "One H lies between the sites, with 4 Si at 1.81 Å.", "point_group": "Td", "atoms_Å": {"H#1": "0.000 0.000 0.000", "Si#2": "-1.045 1.044 -1.044", "Si#3": "1.046 -1.045 -1.046", "Si#4": "1.046 1.046 1.046", "Si#5": "-1.047 -1.046 1.046", "C#6": "0.001 2.233 0.001", "C#7": "0.000 0.000 2.233", "C#8": "-0.001 -2.233 0.000", "C#9": "2.234 0.001 0.001", "C#10": "-2.234 -0.001 0.001", "C#11": "0.000 -0.001 -2.234"}, "largest_force_left_eV/Å": 0.006}, "electrons_in_r²SCAN": {"net_spin_μB": 0, "least_gap_within_one_spin_at_the_k_point_eV": 2.3, "energies_of_other_net_spins_above_it_unrelaxed_eV": {"2 μB": 2.39}}, "top_of_the_host's_phonon_bands_in_r²SCAN": "965 cm⁻¹, from the force constants of a perfect cell of 216 sites. Those lack the long-range field of the longest longitudinal optical waves, which may lie higher, or in a gap. Without that field a gap among the optical bands can also close, and a mode in it then isn't listed.", "local_modes": [{"r²SCAN_wavenumber_cm⁻¹": 1445, "degeneracy": 3, "split_in_this_cell_into_cm⁻¹": [1449, 1446, 1442], "lies": "50% above the host's phonon bands", "shares_of_its_kinetic_energy": {"H#1": 0.94}, "isotopes_in_r²SCAN": [{"change": "D in place of H at H#1", "wavenumber_cm⁻¹": 1068, "shift_cm⁻¹": -377.8, "ratio_of_H's_to_D's": 1.354}], "by_method_cm⁻¹": {"r²SCAN": 1449, "HSE06": 1463, "PBEsol": 1399, "RPBE": 1412}, "methods'_range_as_%_of_their_mean": 4.5}], "light_atoms_in_r²SCAN": [{"atom": "H#1", "neighbours_Å": {"Si#2": 1.809, "Si#3": 1.811, "Si#4": 1.812, "Si#5": 1.812, "C#8": 2.233, "C#7": 2.233, "C#6": 2.233, "C#9": 2.234, "C#11": 2.234, "C#10": 2.234}, "principal_axes": [{"axis": "-0.88 -0.47 0.00", "force_constant_eV/Å²": 7.41, "own_wavenumber_cm⁻¹": 1414, "quartiles_cm⁻¹": [1450, 1450, 1450]}, {"axis": "-0.34 0.63 0.70", "force_constant_eV/Å²": 7.38, "own_wavenumber_cm⁻¹": 1411, "quartiles_cm⁻¹": [1450, 1450, 1450]}, {"axis": "-0.33 0.62 -0.71", "force_constant_eV/Å²": 7.34, "own_wavenumber_cm⁻¹": 1407, "quartiles_cm⁻¹": [1440, 1440, 1440]}], "harmonic_zero_point_energy_saved_by_D_meV": 76}], "bonds_by_method_Å": {"mean from H#1 to Si#2, Si#3, Si#4 and Si#5": {"r²SCAN": 1.811, "HSE06": 1.812, "PBEsol": 1.819, "RPBE": 1.816}}, "host_crystal": {"primitive_cell_Å": ["2.1783 -2.1783 0.0000", "-2.1783 0.0000 -2.1783", "2.1783 2.1783 0.0000"], "supercell_matrices": {"90 sites": [[1, 2, 4], [-1, 3, 1], [-4, -3, -2]]}}, "run_times": ["r²SCAN relaxation, force constants and local modes, in VASP, in the small cell (91 atoms): 2,238 s on 16 vCPUs (AMD EPYC).", "HSE06 relaxation and displacements, in VASP, in the small cell (91 atoms): 556 s on 16 vCPUs (AMD EPYC).", "PBEsol relaxation and displacements, in VASP, in the small cell (91 atoms): 177 s on 16 vCPUs (Intel Xeon).", "RPBE relaxation and displacements, in VASP, in the small cell (91 atoms): 157 s on 16 vCPUs (AMD EPYC).", "r²SCAN single point at another spin, in VASP, in the small cell (91 atoms): 112 s on 16 vCPUs (Intel Xeon)."]}